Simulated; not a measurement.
{"material": "F-43m ZrCoBi(110) on F-43m ScNiBi(110)", "family": "junctions of semiconductors and insulators", "design": {"substrate": "ScNiBi", "film": "ZrCoBi", "fit": 1}, "method": "One abrupt interface between two stoichiometric slabs in vacuum, at 0 K, with the film strained to the substrate. Indices are on the axes of each space group's standard setting. Each crystal was relaxed beforehand in r²SCAN+rVV10 in VASP. The learned potential PET-MAD ranked its faces and endings, and with D3 chose the arrangement, and but for magnetic metals and some other magnets set the film's thinning and inner displacements and each slab's far face, which DFT holds as they are. r²SCAN+rVV10 in our DFT code (PAW, 480 eV, dipole correction) relaxed up to 6 Å on each side of the interface, and the same atoms of each slab alone, for up to three pairs of endings. The values are those of the pair with the highest work of separation less the cost of its two cuts, which is the potential's less what the bare slabs gain in DFT. Band edges are those of the unstrained bulk crystals in HSE06, plus any spin–orbit shift from r²SCAN in VASP, lined up by the atoms' potentials in each slab's middle, and followed to the interface along any field there.", "check_against_measurements": {"summary": "The valence offsets were compared with published measurements on 103 pairs, whatever face was measured, and the conduction offsets on 40, many of them derived from measured gaps. They were 0.91 and 0.93 eV off (root mean square). Half of the valence offsets were within 0.38 eV, but 19 missed by over 1 eV, and the worst by 3.9 eV. Sorted afterwards, those with a face that is said to be made neutral by a partly filled plane, or with a warning of a field, did no better than predicting no change, and those with a gap of over 6 eV were about 1.2 eV off. The work and the dipole are unchecked. About a fifth of the library was added after this comparison: most of its magnets, ordered alloys and semimetals, every crystal of over 24 atoms, and those with Pr, Nd or a noble gas.", "properties": {"valence offset": {"bar": "missed, with a mean error in a change of 0.92 eV, against a bar of 0.35 and 1.76 for predicting no change", "least_change_taken_as_resolved": "0.95 eV"}, "conduction offset": {"bar": "missed, with a mean error in a change of 0.70 eV, against a bar of 0.35 and 1.42 for predicting no change", "least_change_taken_as_resolved": "0.95 eV"}}}, "known_limit": "Our DFT code often warns that a k-mesh, which is shifted off Γ, lacks the crystal's symmetry. For 107 bulk crystals with that warning, the HSE06 gaps were within 0.1 eV of VASP's. Its effect on the slabs is untested.", "warnings": ["Spin–orbit coupling may close or invert ScNiBi's gap, which these edges don't allow for, so they may be out by a few tenths of an eV.", "Nothing tests how far the two crystals would react in time, or whether this interface could be grown. Other faces, endings or oxygen contents can give very different values."], "caution": "Some of these results are doubtful; see the notes after them.", "substrate": {"formula": "ScNiBi", "space_group": "F-43m", "lattice_lengths_A": [6.195, 6.195, 6.195], "face": "(110)", "cells_in_the_ending": 1, "outer_planes_before_relaxing": "ScNiBi, ScNiBi at 2.2 Å", "on_the_relaxed_bare_face": "each element's outermost atom lies at a depth of 0.0 Å for Bi, 0.3 Å for Sc and 0.4 Å for Ni", "hse06_gap_eV": 0.2, "r2scan_rvv10_gap_without_spin_orbit_coupling_eV": 0.26, "spin_orbit_coupling_included": true, "bare_ionisation_energy_eV": 3.84, "bare_electron_affinity_eV": 3.64}, "film": {"formula": "ZrCoBi", "space_group": "F-43m", "lattice_lengths_A": [6.167, 6.167, 6.167], "face": "(110)", "cells_in_the_ending": 1, "outer_planes_before_relaxing": "ZrCoBi, ZrCoBi at 2.2 Å", "on_the_relaxed_bare_face": "each element's outermost atom lies at a depth of 0.0 Å for Bi, 0.4 Å for Zr and 0.4 Å for Co", "note": "The lattice lengths are the unstrained crystal's, and the bare levels the strained film's.", "hse06_gap_eV": 1.3, "r2scan_rvv10_gap_without_spin_orbit_coupling_eV": 1.14, "spin_orbit_coupling_included": true, "bare_ionisation_energy_eV": 4.5, "bare_electron_affinity_eV": 3.21}, "fit": "1 cell of ZrCoBi(110) on 1 of ScNiBi(110), with [1-10] along [1-10], in 27.1 Å² and 66 atoms; the film is strained by +0.4% and +0.4% in the plane and −0.3% along its normal", "values": {"valence_offset_eV": -0.8, "conduction_offset_eV": 0.29, "work_of_separation_J_per_m2": 3.29, "shortest_distance_across_A": 2.66, "interface_dipole_eV": -0.14, "alignment": "straddling (type I), with the lower conduction edge in ScNiBi and the higher valence edge in ScNiBi"}, "standard_errors": {}, "definitions": {"valence_offset_eV": "The film's valence edge less the substrate's.", "conduction_offset_eV": "The film's conduction edge less the substrate's.", "work_of_separation_J_per_m2": "The energy to part the interface into two relaxed slabs, with the film still strained.", "shortest_distance_across_A": "The shortest distance between an atom of the substrate and one of the film.", "interface_dipole_eV": "How far joining raises the film's levels against the substrate's, from where a common vacuum level puts them."}, "search": ["the learned potential PET-MAD, with D3's dispersion, relaxed 32 placings, and has a work of separation of 3.31 J/m² for this one", "ScNiBi ends, before relaxing and in one cell of its face, in ScNiBi, ScNiBi at 2.2 Å", "ZrCoBi ends, before relaxing and in one cell of its face, in ZrCoBi, ZrCoBi at 2.2 Å"], "other_endings": [], "bonding": "shortest distance across 2.66 Å (Zr–Ni, the film's atom first); contacts within 1.17 times their covalent radii and 0.7 Å of both atoms' shortest: Zr–Ni 3.7 per nm² at 2.66 Å, Bi–Ni 3.7 per nm² at 2.67 Å, Co–Bi 3.7 per nm² at 2.68 Å, Co–Sc 3.7 per nm² at 2.70 Å, Bi–Sc 7.4 per nm² at 3.06 Å, Zr–Bi 7.4 per nm² at 3.11 Å", "structure": {"cell_A": [[4.381, 0.0, 0.0], [0.0, 6.195, 0.0], [0.0, 0.0, 60.48]], "symbols": "Sc Ni Bi Sc Ni Bi Sc Ni Bi Sc Ni Bi Sc Ni Bi Sc Ni Bi Sc Ni Bi Sc Ni Bi Sc Ni Bi Sc Ni Bi Sc Ni Bi Zr Co Bi Zr Co Bi Zr Co Bi Zr Co Bi Zr Co Bi Zr Co Bi Zr Co Bi Zr Co Bi Zr Co Bi Zr Co Bi Zr Co Bi", "substrate_atoms": 33, "positions_from_the_learned_potential_A": [[4.38, 0.11, 7.5], [2.19, 1.65, 7.57], [0.0, 3.16, 7.19], [2.19, 3.09, 9.52], [0.0, 4.64, 9.56], [2.19, 6.18, 9.6], [0.0, 0.0, 11.76], [2.19, 1.55, 11.77], [0.0, 3.1, 11.75], [2.19, 3.1, 13.94], [0.0, 4.65, 13.94], [2.19, 0.0, 13.94], [4.38, 0.0, 16.13], [2.19, 1.55, 16.13], [0.0, 3.1, 16.13], [2.19, 3.1, 18.32], [4.38, 4.65, 18.32], [2.19, 0.0, 18.32], [0.0, 0.0, 20.51], [2.19, 1.55, 20.51], [4.38, 3.1, 20.51], [2.19, 3.1, 22.7], [0.0, 4.65, 22.7], [2.19, 0.0, 22.7], [4.38, 0.0, 24.87], [2.19, 1.55, 24.88], [4.38, 3.1, 24.87], [2.19, 3.1, 27.04], [4.38, 4.65, 27.04], [2.19, 6.19, 27.06], [4.38, 6.17, 29.26], [2.19, 1.56, 29.22], [0.0, 3.1, 29.22], [2.19, 3.13, 52.92], [4.38, 4.66, 52.86], [2.19, 0.05, 53.29], [0.0, 6.18, 50.97], [2.19, 1.59, 50.92], [4.38, 3.07, 50.82], [2.19, 3.11, 48.7], [0.0, 4.65, 48.7], [2.19, 0.01, 48.75], [0.0, 6.19, 46.56], [2.19, 1.55, 46.56], [0.0, 3.09, 46.56], [2.19, 3.1, 44.39], [0.0, 4.65, 44.39], [2.19, 6.19, 44.39], [0.0, 6.19, 42.21], [2.19, 1.55, 42.21], [0.0, 3.09, 42.21], [2.19, 3.1, 40.04], [0.0, 4.65, 40.04], [2.19, 6.19, 40.04], [0.0, 6.19, 37.86], [2.19, 1.55, 37.86], [0.0, 3.09, 37.86], [2.19, 3.1, 35.71], [0.0, 4.65, 35.71], [2.19, 6.19, 35.7], [4.38, 6.19, 33.54], [2.19, 1.55, 33.54], [0.0, 3.09, 33.56], [2.19, 3.11, 31.42], [0.0, 4.63, 31.4], [2.19, 6.18, 31.38]], "relaxed_positions_A": [[4.38, 0.11, 7.5], [2.19, 1.65, 7.57], [0.0, 3.16, 7.19], [2.19, 3.09, 9.52], [0.0, 4.64, 9.56], [2.19, 6.18, 9.6], [0.0, 0.0, 11.76], [2.19, 1.55, 11.77], [0.0, 3.1, 11.75], [2.19, 3.1, 13.94], [0.0, 4.65, 13.94], [2.19, 0.0, 13.94], [4.38, 0.0, 16.13], [2.19, 1.55, 16.13], [0.0, 3.1, 16.13], [2.19, 3.1, 18.32], [4.38, 4.65, 18.32], [2.19, 0.0, 18.32], [0.0, 0.0, 20.51], [2.19, 1.55, 20.51], [4.38, 3.1, 20.51], [2.19, 3.1, 22.7], [0.0, 4.65, 22.7], [2.19, 0.0, 22.7], [4.38, 0.0, 24.88], [2.19, 1.56, 24.87], [4.38, 3.1, 24.87], [2.19, 3.11, 27.05], [4.38, 4.65, 27.05], [2.19, 6.21, 27.06], [4.38, 6.19, 29.25], [2.19, 1.57, 29.25], [-0.0, 3.11, 29.22], [2.19, 3.12, 52.97], [4.38, 4.65, 52.91], [2.19, 0.03, 53.34], [-0.0, 6.16, 51.02], [2.19, 1.58, 50.97], [4.38, 3.06, 50.88], [2.19, 3.1, 48.75], [0.0, 4.64, 48.75], [2.19, 0.0, 48.8], [-0.0, 6.18, 46.61], [2.19, 1.54, 46.61], [0.0, 3.08, 46.61], [2.19, 3.09, 44.44], [0.0, 4.64, 44.44], [2.19, 6.18, 44.44], [-0.0, 6.18, 42.26], [2.19, 1.54, 42.26], [0.0, 3.08, 42.26], [2.19, 3.09, 40.09], [0.0, 4.64, 40.09], [2.19, 6.18, 40.09], [-0.0, 6.18, 37.92], [2.19, 1.54, 37.91], [0.0, 3.08, 37.91], [2.19, 3.08, 35.75], [0.0, 4.63, 35.74], [2.19, 6.18, 35.74], [4.38, 6.17, 33.57], [2.19, 1.54, 33.57], [0.0, 3.07, 33.59], [2.19, 3.1, 31.43], [0.0, 4.61, 31.44], [2.19, 6.17, 31.39]], "largest_force_eV_per_A": 0.042}, "notes_on_the_results": {"warnings": ["Alone, the slab of ZrCoBi has states deep in its gap, as a face that isn't fully reconstructed does. Its bare levels, the dipole and the work may therefore be far from a real surface's, and so may the line-up where the crystals hardly bond."]}, "run_times": ["structure search with the learned potential PET-MAD and D3 (66 atoms): 108 s on 16 vCPUs (AMD EPYC).", "r²SCAN+rVV10 potentials and edges of a bulk crystal in our DFT code, 2 runs (3 atoms): 6 to 10 s each on 16 vCPUs (AMD EPYC).", "HSE06 band edges of a bulk crystal in our DFT code, 2 runs (3 atoms): 7 to 12 s each on 16 vCPUs (AMD EPYC, Intel Xeon).", "r²SCAN+rVV10 relaxation of a slab in our DFT code, 3 runs (33 to 66 atoms): 54 to 239 s each on 16 vCPUs (AMD EPYC).", "r²SCAN+rVV10 single point of a slab in our DFT code, 3 runs (33 to 66 atoms): 26 to 207 s each on 16 vCPUs (AMD EPYC, Intel Xeon)."]}